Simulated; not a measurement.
{"reaction": "MoO2(OH)Br + H2O → MoO2(OH)2 + HBr", "what": "Protolysis in the gas: the OH of H2O takes the place of Br on Mo, and that leaves with its H.", "about": "One reaction of two uncharged molecules in the gas. The first is a precursor for atomic layer or chemical vapour deposition, a fragment of one or the product of its earlier exchanges, and the other a co-reactant, etchant, by-product or radical that it may meet. Such reactions run where doses overlap, and are only analogues of those on a surface. The reaction was listed by rule, so the same pair may react faster in another way, and its molecules may never have been made. Each is taken as a monomer, though some, such as BH3 and many of Al's, dimerise. Formulas show which atoms are joined, and no multiple bonds.", "method": {"program": "PySCF 2.15.1, in Gaussian basis sets with density fitting. Elements beyond Kr have scalar-relativistic core potentials, and lighter ones no relativity.", "search": "The learned potential OrbMol-v2 searched each molecule's shapes, conformers and spins. It sought the path from random guesses with the bonds half made, and by drawing the free molecules together, and followed each saddle down on both sides. Isomers of one complex are taken to interconvert freely.", "structures": "The lowest few forms of each molecule and the lowest path's saddles were relaxed in ωB97X-D3(BJ), in def2-TZVP with def2-SVP on C and H. So were that path's intermediates, and the reactants' complex and the deepest one where the potential binds them by over 34 kJ/mol, in one whole spin. That functional also gave the harmonic vibrations (by finite differences), the dipoles, the Mayer bond orders and the Hirshfeld charges, whose free atoms are spherical, spin-restricted Hartree–Fock ones.", "energies": "Single points on those structures in def2-TZVPD, with no counterpoise correction. ωB97M-V is the main method, and each molecule has the spin that is lowest in it. Open shells are unrestricted, and so is a singlet saddle, pair's complex or molecule with a partly filled d shell, where ωB97X-D3(BJ) finds that lower. Those states were tested for stability only in that functional, from which the others start. The d⁰ molecules of Cr, Ru and Os were tested too, unless a doubt says otherwise, but are taken as open shells only where all four functionals prefer that by 8 kJ/mol or more, since exact exchange favours it. Other singlet molecules are restricted and untested. r²SCAN has no exact exchange, and usually puts barriers too low. Spin–orbit coupling is left out, but for the levels of free O, OH and halogen atoms, which are from separate first-order PBE0 runs in our DFT code.", "CCSD(T)": "On restricted Hartree–Fock orbitals with a frozen core, in def2-TZVPP, plus MP2's change on going to def2-QZVPP. It isn't extrapolated to a complete basis. Transition metals' outer s and p shells, and the d shells of Ga to Br and In to I, are correlated in these valence bases with no counterpoise correction, which overbinds their saddles and complexes (by up to 26 kJ/mol, or 39%, in a few tests in MP2).", "thermal_terms": "Ideal gases at 1 bar, of rigid rotors with unscaled harmonic vibrations, each in one conformer. The entropy of modes under about 100 cm⁻¹ is damped by Grimme's formula. All the methods share these terms.", "rates": "Transition-state theory from the free reactants over each saddle, with Eckart's tunnelling. That is in series with their meeting, as hard spheres 5 Å across, and with the products' parting, by detailed balance with such a meeting (or for a single product, with its falling apart at kT/h). They're forward rates, in the limit of high pressure, with any complex in a steady state. An error of 10 kJ/mol changes one eightfold at 300 °C. The shared entropies' error can be tenfold too, and isn't in the spread."}, "known_errors": ["Against measurements on small molecules, ωB97M-V missed three of our five marks. Its reaction enthalpies are off by 7 kJ/mol on average (8%) in 27 cases with no transition metal, which passed, and by 20 (24%) in 14 with one, which missed. Its 16 rates of abstraction are off threefold on average, which passed. Its 12 other rates are off twentyfold, and their changes between like cases by 106%, which missed. The worst are its only two of transition metals: Ti(NMe2)4 with NH3 is ten million times too slow, for no known reason, and Fe(CO)4 with H2, which changes spin, 20,000 times too fast. Its 20 activation energies are off by 7 kJ/mol (42%), which missed. In that order CCSD(T), which lacks that Ti case, is off by 6%, 16%, elevenfold, eightfold and 21%. Four more cases have no calculated rate. Nearly all the rates are of silanes and germanes, and none is of Mo, W, Ru, Rh or Ir, nor of an exchange between centres, a silylation, an addition to an oxo or a transfer of O.", "In 47 random cases with a rate, most of them small, a separate search from other random starts gave one over ten times higher in 1 (2%), by 300,000 times, and over ten times lower in 2.", "DFT refines only the potential's lowest saddle for a stage, unless that fails. "], "molecules": {"MoO2(OH)Br": {"spin": "singlet", "reacting_bonds": ["Mo–Br 2.40 Å, order 0.99"], "charges_e": ["Mo +0.93"], "dipole_D": 2.69, "symmetry_number": 1}, "H2O": {"spin": "singlet", "reacting_bonds": ["H–O 0.96 Å, order 1.00"], "dipole_D": 2.05, "symmetry_number": 2}, "MoO2(OH)2": {"spin": "singlet", "reacting_bonds": ["Mo–O 1.87 Å, order 0.94"], "charges_e": ["Mo +1.02"], "dipole_D": 2.46, "symmetry_number": 2}, "HBr": {"spin": "singlet", "reacting_bonds": ["H–Br 1.42 Å, order 0.99"], "dipole_D": 0.95, "symmetry_number": 1}}, "reaction_enthalpy_at_298_K_kJ_mol": {"ωB97M-V": 25.3, "PW6B95-D3(BJ)": 31.6, "PBE0-D3(BJ)": 32.5, "r²SCAN-D4": 27.1, "CCSD(T)": 36.2, "range": "10.9 kJ/mol, 36% of their mean size", "signs": "agree"}, "of_which_zero_point_kJ_mol": -8.0, "reaction_entropy_at_298_K_J_mol_K": -10.0, "ωB97M-V_reaction_free_energy_at_1_bar_kJ_mol": {"100 °C": 28.9, "200 °C": 29.7, "300 °C": 30.3, "400 °C": 30.7}, "paths": [{"whole_spin": "singlet", "tries": 240, "path": "The lowest found. A lower one may exist.", "stages": [{"saddle_between": "the reactants' complex and the products' complex, by descents in DFT", "imaginary_mode_cm-1": "726i", "enthalpy_over_the_free_reactants_at_298_K_kJ_mol": {"ωB97M-V": 43.2, "PW6B95-D3(BJ)": 48.7, "PBE0-D3(BJ)": 40.7, "r²SCAN-D4": 31.9, "CCSD(T)": 47.3, "range": "16.8 kJ/mol, 40% of their mean size", "signs": "agree"}, "of_which_zero_point_kJ_mol": -6.2, "entropy_at_298_K_J_mol_K": -152.2, "parting": ["Mo–Br 3.03 Å, order 0.37", "H–O 1.29 Å, order 0.31"], "forming": ["Mo–O 1.99 Å, order 0.64", "H–Br 1.62 Å, order 0.62"], "charge_on_the_first_reactants_atoms_e": -0.03, "structure_Å": "Mo 0.00 0.00 0.00; Br -1.65 2.43 -0.76; O -1.27 -0.09 1.36; H -2.17 0.22 1.17; O 1.25 -0.96 0.53; O -0.54 -0.68 -1.42; O 0.99 1.70 -0.30; H 1.92 1.80 -0.54; H -0.04 2.39 -0.65"}], "lowest_complexes_found": [{"what": "the reactants' complex", "enthalpy_over_the_free_reactants_at_298_K_kJ_mol": {"ωB97M-V": -38.7, "PW6B95-D3(BJ)": -36.4, "PBE0-D3(BJ)": -35.7, "r²SCAN-D4": -39.8, "range": "4.1 kJ/mol, 11% of their mean size", "signs": "agree"}, "entropy_at_298_K_J_mol_K": -139.2, "parting": ["Mo–Br 2.44 Å, order 0.93", "H–O 0.97 Å, order 0.97"], "forming": ["Mo–O 2.64 Å, order 0.20", "H–Br 2.86 Å, order 0.00"], "charge_on_the_first_reactants_atoms_e": -0.12}]}], "rates": {"°C": [100, 200, 300, 400], "log10_rate_constant_cm3_per_molecule_and_s": {"ωB97M-V": [-20.3, -18.9, -18.0, -17.3], "PW6B95-D3(BJ)": [-21.1, -19.5, -18.5, -17.7], "PBE0-D3(BJ)": [-19.9, -18.6, -17.7, -17.1], "r²SCAN-D4": [-18.7, -17.7, -16.9, -16.4], "CCSD(T)": [-20.9, -19.4, -18.3, -17.6], "range": [2.4, 1.8, 1.6, 1.3]}, "ωB97M-V_log10_chance_per_collision": [-11.0, -9.7, -8.8, -8.1], "ωB97M-V_limited_at_300_°C_by": "a saddle", "ωB97M-V_tunnelling_factor_at_the_highest_saddle": [1.4, 1.3, 1.2, 1.1]}, "run_times": ["search over shapes, conformers and spins, with the learned potential OrbMol-v2, 4 runs (2 to 7 atoms): 13 to 31 s each on 4 vCPUs (AMD EPYC, Intel Xeon).", "ωB97X-D3(BJ) relaxations and vibrations, and single points in four functionals, in PySCF, 2 runs (6 to 7 atoms): 226 to 229 s each on 8 vCPUs (AMD EPYC, Intel Xeon).", "ωB97X-D3(BJ) relaxations and vibrations, and single points in four functionals, in PySCF, 2 runs (2 to 3 atoms): 10 to 18 s each on 4 vCPUs (AMD EPYC).", "search for a reaction's path, with the learned potential OrbMol-v2, 2 runs (9 atoms): 187 to 367 s each on 16 vCPUs (AMD EPYC).", "ωB97X-D3(BJ) saddle search and vibrations, and single points in four functionals, in PySCF (9 atoms): 972 s on 8 vCPUs (AMD EPYC).", "ωB97X-D3(BJ) relaxation of a complex, its vibrations, and single points in four functionals, in PySCF (9 atoms): 418 s on 8 vCPUs (AMD EPYC).", "CCSD(T) in a triple-zeta basis, and MP2 in that and a quadruple-zeta one, in PySCF (9 atoms): 1,173 s on 16 vCPUs (AMD EPYC).", "CCSD(T) in a triple-zeta basis, and MP2 in that and a quadruple-zeta one, in PySCF, 2 runs (6 to 7 atoms): 363 to 463 s each on 8 vCPUs (AMD EPYC).", "CCSD(T) in a triple-zeta basis, and MP2 in that and a quadruple-zeta one, in PySCF, 2 runs (2 to 3 atoms): 5 to 6 s each on 4 vCPUs (AMD EPYC)."]}